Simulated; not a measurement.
{"series": "Adsorption of the hydrides of Si, P, S and Cl on α-quartz SiO₂(0001) with 9.7 F per nm²", "what_changes": "the element", "about": "These values are gathered from the members' own records, and the series may have further members that aren't given here. A pair of members is compared in the methods that have both. The methods disagree on it if two put it in opposite orders, each by more than any stated margin, and it's otherwise too close to tell if one is within that margin. Signs are counted likewise. A percentage is null where the mean size is within the margin. Agreement between methods doesn't show that they're right.", "quantities": [{"quantity": "adsorption energy, in eV", "methods_and_checks": ["Plane-wave PAW DFT, with one adsorbate in a periodic slab's cell. A learned potential proposed the poses, r²SCAN+rVV10 relaxed the best, and the other functionals took its lowest structure, which they relaxed again on metals and left as it was elsewhere, so another form may be lower in them. Each value is for the lowest structure found in which the adsorbate stays whole, counted from the clean slab and the free adsorbate, and is negative for binding. A member that reacted in every start, or in effect in its lowest structure, is missing. Reactions weren't searched for and no barrier was calculated, so a member with no remark on a lower product may be only metastable too. Members can also differ in their cell, as each one's coverage shows, and unlike surfaces in their slab's thickness and in how fully they're ended."], "members": [{"member": "SiH4", "note": "0.7 per nm²; no bond to the surface; its class is unchecked against measurements", "r²SCAN+rVV10": -0.17, "rev-vdW-DF2": -0.14, "RPBE-D3": -0.14, "HSE06-D3": -0.19, "ωB97M-V": -0.18}, {"member": "PH3", "note": "0.7 per nm²; no bond to the surface; its class is unchecked against measurements", "r²SCAN+rVV10": -0.21, "rev-vdW-DF2": -0.16, "RPBE-D3": -0.15, "HSE06-D3": -0.22, "ωB97M-V": -0.21}, {"member": "H2S", "note": "0.7 per nm²; no bond to the surface; its class is unchecked against measurements", "r²SCAN+rVV10": -0.23, "rev-vdW-DF2": -0.17, "RPBE-D3": -0.17, "HSE06-D3": -0.22, "ωB97M-V": -0.22}, {"member": "HCl", "note": "0.7 per nm²; hydrogen-bonded; its class is unchecked against measurements", "r²SCAN+rVV10": -0.22, "rev-vdW-DF2": -0.16, "RPBE-D3": -0.16, "HSE06-D3": -0.2, "ωB97M-V": -0.2}], "agreement": {"margin": 0.05, "all methods": {"on_each_member's_sign": {"agree": 4, "disagree": 0}, "on_each_pair's_order": {"agree": 0, "disagree": 0, "too_close_to_tell": 6}}, "rev-vdW-DF2 against r²SCAN+rVV10": {"on_each_member's_sign": {"agree": 4, "disagree": 0}, "on_each_pair's_order": {"agree": 0, "disagree": 0, "too_close_to_tell": 6}, "mean_difference": 0.05, "mean_absolute_difference_as_percent_of_the_mean_size": 24.1, "mean_absolute_difference_in_changes_between_members_as_percent_of_their_mean_size": null}, "RPBE-D3 against r²SCAN+rVV10": {"on_each_member's_sign": {"agree": 4, "disagree": 0}, "on_each_pair's_order": {"agree": 0, "disagree": 0, "too_close_to_tell": 6}, "mean_difference": 0.0525, "mean_absolute_difference_as_percent_of_the_mean_size": 25.3, "mean_absolute_difference_in_changes_between_members_as_percent_of_their_mean_size": null}, "HSE06-D3 against r²SCAN+rVV10": {"on_each_member's_sign": {"agree": 4, "disagree": 0}, "on_each_pair's_order": {"agree": 0, "disagree": 0, "too_close_to_tell": 6}, "mean_difference": 0.0, "mean_absolute_difference_as_percent_of_the_mean_size": 7.2, "mean_absolute_difference_in_changes_between_members_as_percent_of_their_mean_size": null}, "ωB97M-V against r²SCAN+rVV10": {"on_each_member's_sign": {"agree": 4, "disagree": 0}, "on_each_pair's_order": {"agree": 0, "disagree": 0, "too_close_to_tell": 6}, "mean_difference": 0.005, "mean_absolute_difference_as_percent_of_the_mean_size": 4.8, "mean_absolute_difference_in_changes_between_members_as_percent_of_their_mean_size": null}}}]}